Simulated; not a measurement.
{"material": "I4₁/amd TiO₂(112) on I-43d Bi₄Ge₃O₁₂(100)", "family": "junctions of semiconductors and insulators", "design": {"substrate": "Bi4Ge3O12", "film": "TiO2 I4_1/amd", "fit": 1}, "method": "One abrupt interface between two stoichiometric slabs in vacuum, at 0 K, with the film strained to the substrate. Indices are on the axes of each space group's standard setting. Each crystal was relaxed beforehand in r²SCAN+rVV10 in VASP. The learned potential PET-MAD ranked its faces and endings, and with D3 chose the arrangement, and but for magnetic metals and some other magnets set the film's thinning and inner displacements and each slab's far face, which DFT holds as they are. r²SCAN+rVV10 in our DFT code (PAW, 480 eV, dipole correction) relaxed up to 6 Å on each side of the interface, and the same atoms of each slab alone, for up to three pairs of endings. The values are those of the pair with the highest work of separation less the cost of its two cuts, which is the potential's less what the bare slabs gain in DFT. Band edges are those of the unstrained bulk crystals in HSE06, plus any spin–orbit shift from r²SCAN in VASP, lined up by the atoms' potentials in each slab's middle, and followed to the interface along any field there.", "check_against_measurements": {"summary": "The valence offsets were compared with published measurements on 103 pairs, whatever face was measured, and the conduction offsets on 40, many of them derived from measured gaps. They were 0.91 and 0.93 eV off (root mean square). Half of the valence offsets were within 0.38 eV, but 19 missed by over 1 eV, and the worst by 3.9 eV. Sorted afterwards, those with a face that is said to be made neutral by a partly filled plane, or with a warning of a field, did no better than predicting no change, and those with a gap of over 6 eV were about 1.2 eV off. The work and the dipole are unchecked. About a fifth of the library was added after this comparison: most of its magnets, ordered alloys and semimetals, every crystal of over 24 atoms, and those with Pr, Nd or a noble gas.", "properties": {"valence offset": {"bar": "missed, with a mean error in a change of 0.92 eV, against a bar of 0.35 and 1.76 for predicting no change", "least_change_taken_as_resolved": "0.95 eV"}, "conduction offset": {"bar": "missed, with a mean error in a change of 0.70 eV, against a bar of 0.35 and 1.42 for predicting no change", "least_change_taken_as_resolved": "0.95 eV"}}}, "warnings": ["Only those faces of Bi₄Ge₃O₁₂ that have small cells were tried, so it may have one of lower energy.", "Nothing tests how far the two crystals would react in time, or whether this interface could be grown. Other faces, endings or oxygen contents can give very different values."], "caution": "Some of these results are doubtful; see the notes after them.", "substrate": {"formula": "Bi4Ge3O12", "space_group": "I-43d", "lattice_lengths_A": [10.468, 10.468, 10.468], "face": "(100)", "cells_in_the_ending": 1, "outer_planes_before_relaxing": "O, Ge at 1.3 Å, O₂ at 1.7 Å, Bi₂O₂ at 2.1 Å (the cut goes through a plane of GeO₄, and leaves it partly filled, with O)", "on_the_relaxed_bare_face": "each element's outermost atom lies at a depth of 0.0 Å for O, 1.2 Å for Ge and 1.4 Å for Bi", "r2scan_rvv10_gap_without_spin_orbit_coupling_eV": 4.15, "spin_orbit_coupling_included": true, "bare_ionisation_energy_eV": 7.93}, "film": {"formula": "TiO2", "space_group": "I4_1/amd", "lattice_lengths_A": [3.785, 3.785, 9.516], "face": "(112)", "cells_in_the_ending": 1, "outer_planes_before_relaxing": "O₂, Ti₂ at 1.0 Å, O₂ at 1.9 Å, O₂ at 2.3 Å", "on_the_relaxed_bare_face": "each element's outermost atom lies at a depth of 0.0 Å for O and 1.0 Å for Ti", "note": "The lattice lengths are the unstrained crystal's, and the bare levels the strained film's.", "r2scan_rvv10_gap_without_spin_orbit_coupling_eV": 2.48, "spin_orbit_coupling_included": false, "bare_ionisation_energy_eV": 8.71}, "fit": "4 cells of TiO₂(112) on 1 of Bi₄Ge₃O₁₂(100), with [1-10] along [001], in 109.6 Å² and 325 atoms; the film is strained by −2.2% and −4.1% in the plane and +3.6% along its normal", "values": {"valence_offset_eV": -0.17, "work_of_separation_J_per_m2": 1.0, "shortest_distance_across_A": 1.78, "interface_dipole_eV": 0.6, "alignment": "staggered (type II), with the lower conduction edge in TiO₂ and the higher valence edge in Bi₄Ge₃O₁₂"}, "standard_errors": {}, "definitions": {"valence_offset_eV": "The film's valence edge less the substrate's.", "work_of_separation_J_per_m2": "The energy to part the interface into two relaxed slabs, with the film still strained.", "shortest_distance_across_A": "The shortest distance between an atom of the substrate and one of the film.", "interface_dipole_eV": "How far joining raises the film's levels against the substrate's, from where a common vacuum level puts them."}, "search": ["the learned potential PET-MAD, with D3's dispersion, relaxed 32 placings, and has a work of separation of 1.06 J/m² for this one", "Bi₄Ge₃O₁₂ ends, before relaxing and in one cell of its face, in O, Ge at 1.3 Å, O₂ at 1.7 Å, Bi₂O₂ at 2.1 Å (the cut goes through a plane of GeO₄, and leaves it partly filled, with O)", "TiO₂ ends, before relaxing and in one cell of its face, in O₂, Ti₂ at 1.0 Å, O₂ at 1.9 Å, O₂ at 2.3 Å"], "bonding": "shortest distance across 1.78 Å (O–Ge, the film's atom first); contacts within 1.17 times their covalent radii and 0.7 Å of both atoms' shortest: O–Ge 0.9 per nm² at 1.78 Å, Ti–O 2.7 per nm² at 1.89–2.10 Å", "structure": {"cell_A": [[10.468, 0.0, 0.0], [0.0, 10.468, 0.0], [0.0, 0.0, 53.76]], "symbols": "O Ge O O O O Bi Bi Ge O O O Bi Bi O O O O Ge Ge O O O O Bi Bi Ge O O O O Bi Bi O O O O Ge Ge O O O O Bi Bi Ge O O O O Bi Bi O O O O Ge Ge O O O O Bi Bi Ge O O O O Bi Bi O O O O Ge Ge O O O O Bi Bi Ge O O O O Bi Bi O O O O Ge Ge O O O O Bi Bi Ge O O O O Bi Bi O O O O Ge Ge O O O O Bi Bi Ge O O O Bi Bi O O O O Ge O O O Ti Ti O O O O Ti Ti O O O O Ti Ti O O O O Ti Ti O O O O Ti Ti O O O O Ti Ti O O O O Ti Ti O O O O Ti Ti O O O O Ti Ti O O O O Ti Ti O O O O Ti Ti O O O O Ti Ti O O O O Ti Ti O O O O Ti Ti O O O O Ti Ti O O O O Ti Ti O O O O Ti Ti O O O O Ti Ti O O O O Ti Ti O O O O Ti Ti O O O O Ti Ti O O O O Ti Ti O O O O Ti Ti O O O O Ti Ti O O O O Ti Ti O O O O Ti Ti O O O O Ti Ti O O O O Ti Ti O O O O Ti Ti O O O O Ti Ti O O O O Ti Ti O O O O Ti Ti O O", "substrate_atoms": 133, "positions_from_the_learned_potential_A": [[9.67, 2.54, 7.0], [9.35, 2.39, 8.59], [1.53, 1.19, 9.59], [3.26, 8.94, 9.15], [7.12, 9.29, 10.06], [8.3, 1.27, 9.39], [9.12, 9.41, 9.63], [6.04, 0.76, 9.64], [2.52, 10.26, 10.02], [10.04, 3.36, 9.89], [5.94, 2.96, 9.97], [9.26, 7.38, 10.28], [1.59, 3.17, 10.56], [3.13, 7.12, 10.63], [4.11, 5.18, 10.36], [1.28, 5.75, 10.62], [1.41, 9.27, 10.98], [3.94, 0.55, 10.84], [10.34, 6.53, 11.32], [5.18, 4.01, 11.1], [9.27, 10.02, 11.67], [6.51, 0.93, 11.76], [9.12, 5.56, 12.16], [6.5, 4.78, 12.02], [7.01, 6.95, 12.13], [8.54, 3.48, 12.12], [7.82, 0.04, 12.53], [0.58, 7.41, 12.69], [4.26, 3.14, 12.38], [0.4, 3.26, 12.47], [4.77, 7.24, 12.48], [4.32, 0.97, 12.93], [0.82, 9.57, 13.01], [2.17, 1.36, 13.0], [2.98, 9.21, 13.26], [7.2, 9.11, 13.41], [8.5, 1.34, 13.5], [3.91, 7.88, 13.87], [1.31, 2.62, 13.86], [7.11, 6.54, 14.26], [8.59, 3.93, 14.26], [2.21, 3.93, 14.6], [3.02, 6.54, 14.6], [4.36, 4.36, 14.74], [0.88, 6.11, 14.74], [7.85, 5.23, 15.17], [4.83, 8.59, 15.17], [0.4, 1.87, 15.17], [0.74, 8.25, 15.17], [4.49, 2.21, 15.17], [6.97, 8.73, 15.6], [8.73, 1.74, 15.6], [9.16, 10.07, 15.73], [6.54, 0.4, 15.73], [6.54, 4.49, 16.07], [9.16, 5.98, 16.07], [5.23, 1.31, 16.48], [0.0, 9.16, 16.48], [3.93, 4.49, 16.88], [1.31, 5.98, 16.88], [3.93, 0.4, 17.22], [1.31, 10.07, 17.22], [1.74, 1.74, 17.35], [3.49, 8.73, 17.35], [2.62, 5.23, 17.78], [5.98, 2.21, 17.78], [9.73, 8.25, 17.78], [5.64, 8.59, 17.78], [10.07, 1.87, 17.78], [9.59, 6.11, 18.22], [6.11, 4.36, 18.22], [7.45, 6.54, 18.35], [8.25, 3.93, 18.35], [1.87, 3.93, 18.69], [3.36, 6.54, 18.69], [9.16, 2.62, 19.09], [6.54, 7.85, 19.09], [1.87, 1.31, 19.5], [3.36, 9.16, 19.5], [7.45, 9.16, 19.84], [8.25, 1.31, 19.84], [9.59, 9.59, 19.97], [6.11, 0.88, 19.97], [2.62, 10.47, 20.4], [10.07, 3.36, 20.4], [5.64, 7.11, 20.4], [5.98, 3.02, 20.4], [9.73, 7.45, 20.4], [1.74, 3.49, 20.83], [3.49, 6.97, 20.83], [3.93, 4.83, 20.97], [1.31, 5.64, 20.97], [1.26, 9.74, 21.21], [3.9, 0.77, 21.31], [10.44, 6.52, 21.71], [5.22, 3.89, 21.69], [9.11, 9.82, 22.06], [6.48, 0.74, 22.15], [9.13, 5.6, 22.42], [6.42, 4.7, 22.64], [6.99, 6.87, 22.67], [8.86, 3.41, 22.6], [7.78, 0.05, 23.16], [0.55, 7.47, 23.09], [4.33, 3.03, 22.97], [0.48, 3.57, 23.26], [4.74, 7.07, 23.16], [4.24, 0.79, 23.43], [0.65, 9.91, 23.29], [2.07, 1.33, 23.54], [2.95, 9.27, 23.28], [7.33, 8.85, 23.68], [9.08, 1.22, 23.7], [3.74, 8.04, 24.25], [1.32, 2.61, 24.53], [7.24, 6.41, 24.87], [8.42, 3.74, 24.74], [2.58, 3.56, 25.28], [2.66, 6.88, 25.02], [4.2, 4.66, 24.53], [0.58, 6.68, 25.18], [7.34, 4.84, 25.65], [4.62, 8.98, 25.41], [0.35, 1.87, 25.76], [0.23, 8.78, 25.48], [6.71, 8.99, 25.8], [8.61, 1.79, 25.84], [8.79, 9.84, 27.43], [6.96, 0.54, 24.86], [5.82, 3.95, 25.66], [8.24, 4.75, 27.16], [10.32, 9.08, 27.19], [10.34, 7.39, 27.63], [4.88, 1.94, 46.76], [3.71, 4.56, 46.76], [4.83, 5.69, 45.75], [3.76, 3.07, 45.75], [3.67, 1.25, 44.69], [4.92, 3.87, 44.69], [7.49, 3.26, 44.48], [6.33, 5.88, 44.47], [7.58, 1.66, 43.39], [6.24, 4.28, 43.39], [6.3, 2.59, 42.37], [7.53, 5.2, 42.37], [4.92, 4.61, 42.01], [3.66, 1.99, 42.0], [5.03, 2.95, 40.99], [3.56, 5.57, 40.99], [3.7, 3.9, 39.96], [4.9, 6.52, 39.97], [7.5, 5.87, 39.61], [6.3, 3.26, 39.6], [7.65, 4.21, 38.57], [6.17, 1.59, 38.57], [6.32, 5.16, 37.54], [7.52, 2.54, 37.55], [4.89, 1.9, 37.19], [3.69, 4.52, 37.18], [5.03, 5.47, 36.16], [3.56, 2.85, 36.16], [3.7, 6.42, 35.12], [4.9, 3.8, 35.13], [7.5, 3.16, 34.77], [6.3, 5.78, 34.76], [7.65, 1.49, 33.74], [6.17, 4.11, 33.74], [6.28, 2.44, 32.76], [7.54, 5.06, 32.73], [4.92, 4.49, 32.33], [3.69, 1.87, 32.36], [5.08, 2.87, 31.28], [3.52, 5.42, 31.33], [3.82, 3.84, 30.17], [4.69, 6.51, 30.24], [7.48, 5.72, 29.98], [6.44, 3.06, 30.12], [7.44, 4.06, 28.73], [6.28, 1.3, 29.06], [5.88, 5.0, 28.23], [7.19, 2.4, 27.88], [4.88, 7.18, 46.76], [3.71, 9.79, 46.76], [4.83, 0.45, 45.75], [3.76, 8.3, 45.75], [3.67, 6.48, 44.69], [4.92, 9.1, 44.69], [7.49, 8.5, 44.48], [6.33, 0.65, 44.47], [7.58, 6.89, 43.39], [6.24, 9.51, 43.39], [6.3, 7.82, 42.37], [7.53, 10.44, 42.37], [4.92, 9.84, 42.01], [3.66, 7.23, 42.0], [5.03, 8.19, 40.99], [3.56, 0.34, 40.99], [3.7, 9.14, 39.96], [4.9, 1.28, 39.97], [7.5, 0.64, 39.61], [6.3, 8.5, 39.6], [7.65, 9.44, 38.57], [6.17, 6.83, 38.57], [6.32, 10.4, 37.54], [7.52, 7.78, 37.55], [4.89, 7.13, 37.19], [3.69, 9.75, 37.18], [5.03, 0.24, 36.16], [3.56, 8.09, 36.16], [3.7, 1.19, 35.12], [4.9, 9.03, 35.13], [7.5, 8.39, 34.77], [6.3, 0.54, 34.76], [7.65, 6.73, 33.74], [6.17, 9.34, 33.74], [6.23, 7.66, 32.8], [7.56, 10.28, 32.74], [4.92, 9.74, 32.37], [3.63, 7.11, 32.35], [5.03, 8.04, 31.37], [3.64, 0.25, 31.4], [3.9, 9.11, 30.22], [4.75, 1.24, 30.19], [7.45, 0.42, 30.07], [6.46, 8.29, 30.21], [7.52, 9.18, 28.93], [6.18, 6.55, 29.08], [6.2, 10.23, 28.01], [7.1, 7.67, 27.91], [10.12, 1.94, 46.76], [8.94, 4.56, 46.76], [10.07, 5.69, 45.75], [8.99, 3.07, 45.75], [8.9, 1.25, 44.69], [10.16, 3.87, 44.69], [2.26, 3.26, 44.48], [1.1, 5.88, 44.47], [2.34, 1.66, 43.39], [1.01, 4.28, 43.39], [1.06, 2.59, 42.37], [2.3, 5.2, 42.37], [10.16, 4.61, 42.01], [8.9, 1.99, 42.0], [10.26, 2.95, 40.99], [8.79, 5.57, 40.99], [8.93, 3.9, 39.96], [10.13, 6.52, 39.97], [2.27, 5.87, 39.61], [1.07, 3.26, 39.6], [2.41, 4.21, 38.57], [0.94, 1.59, 38.57], [1.08, 5.16, 37.54], [2.28, 2.54, 37.55], [10.12, 1.9, 37.19], [8.92, 4.52, 37.18], [10.26, 5.47, 36.16], [8.79, 2.85, 36.16], [8.93, 6.42, 35.12], [10.13, 3.8, 35.13], [2.27, 3.16, 34.77], [1.07, 5.78, 34.76], [2.41, 1.49, 33.74], [0.94, 4.11, 33.74], [1.05, 2.45, 32.71], [2.32, 5.04, 32.77], [10.13, 4.45, 32.32], [8.91, 1.84, 32.31], [10.16, 2.8, 31.29], [8.83, 5.37, 31.26], [8.97, 3.78, 30.16], [10.11, 6.37, 30.25], [2.13, 5.61, 30.14], [1.09, 3.07, 29.98], [2.34, 3.91, 28.98], [1.17, 1.34, 29.01], [1.43, 5.07, 27.82], [2.39, 2.32, 28.06], [10.12, 7.18, 46.76], [8.94, 9.79, 46.76], [10.07, 0.45, 45.75], [8.99, 8.3, 45.75], [8.9, 6.48, 44.69], [10.16, 9.1, 44.69], [2.26, 8.5, 44.48], [1.1, 0.65, 44.47], [2.34, 6.89, 43.39], [1.01, 9.51, 43.39], [1.06, 7.82, 42.37], [2.3, 10.44, 42.37], [10.16, 9.84, 42.01], [8.9, 7.23, 42.0], [10.26, 8.19, 40.99], [8.79, 0.34, 40.99], [8.93, 9.14, 39.96], [10.13, 1.28, 39.97], [2.27, 0.64, 39.61], [1.07, 8.5, 39.6], [2.41, 9.44, 38.57], [0.94, 6.83, 38.57], [1.08, 10.4, 37.54], [2.28, 7.78, 37.55], [10.12, 7.13, 37.19], [8.92, 9.75, 37.18], [10.26, 0.24, 36.16], [8.79, 8.09, 36.16], [8.93, 1.19, 35.12], [10.13, 9.03, 35.13], [2.27, 8.39, 34.77], [1.07, 0.54, 34.76], [2.41, 6.73, 33.74], [0.94, 9.34, 33.74], [1.0, 7.66, 32.77], [2.32, 10.29, 32.73], [10.17, 9.7, 32.33], [8.86, 7.1, 32.31], [10.21, 7.95, 31.33], [8.88, 0.14, 31.32], [9.05, 9.01, 30.18], [10.05, 1.17, 30.16], [2.22, 0.44, 30.08], [1.23, 8.26, 30.13], [2.42, 9.06, 29.12], [1.11, 6.55, 28.83], [1.09, 10.1, 27.95], [2.54, 7.62, 28.1]], "relaxed_positions_A": [[9.67, 2.54, 7.0], [9.35, 2.39, 8.59], [1.53, 1.19, 9.59], [3.26, 8.94, 9.15], [7.12, 9.29, 10.06], [8.3, 1.27, 9.39], [9.12, 9.41, 9.63], [6.04, 0.76, 9.64], [2.52, 10.26, 10.02], [10.04, 3.36, 9.89], [5.94, 2.96, 9.97], [9.26, 7.38, 10.28], [1.59, 3.17, 10.56], [3.13, 7.12, 10.63], [4.11, 5.18, 10.36], [1.28, 5.75, 10.62], [1.41, 9.27, 10.98], [3.94, 0.55, 10.84], [10.34, 6.53, 11.32], [5.18, 4.01, 11.1], [9.27, 10.02, 11.67], [6.51, 0.93, 11.76], [9.12, 5.56, 12.16], [6.5, 4.78, 12.02], [7.01, 6.95, 12.13], [8.54, 3.48, 12.12], [7.82, 0.04, 12.53], [0.58, 7.41, 12.69], [4.26, 3.14, 12.38], [0.4, 3.26, 12.47], [4.77, 7.24, 12.48], [4.32, 0.97, 12.93], [0.82, 9.57, 13.01], [2.17, 1.36, 13.0], [2.98, 9.21, 13.26], [7.2, 9.11, 13.41], [8.5, 1.34, 13.5], [3.91, 7.88, 13.87], [1.31, 2.62, 13.86], [7.11, 6.54, 14.26], [8.59, 3.93, 14.26], [2.21, 3.93, 14.6], [3.02, 6.54, 14.6], [4.36, 4.36, 14.74], [0.88, 6.11, 14.74], [7.85, 5.23, 15.17], [4.83, 8.59, 15.17], [0.4, 1.87, 15.17], [0.74, 8.25, 15.17], [4.49, 2.21, 15.17], [6.97, 8.73, 15.6], [8.73, 1.74, 15.6], [9.16, 10.07, 15.73], [6.54, 0.4, 15.73], [6.54, 4.49, 16.07], [9.16, 5.98, 16.07], [5.23, 1.31, 16.48], [0.0, 9.16, 16.48], [3.93, 4.49, 16.88], [1.31, 5.98, 16.88], [3.93, 0.4, 17.22], [1.31, 10.07, 17.22], [1.74, 1.74, 17.35], [3.49, 8.73, 17.35], [2.62, 5.23, 17.78], [5.98, 2.21, 17.78], [9.73, 8.25, 17.78], [5.64, 8.59, 17.78], [10.07, 1.87, 17.78], [9.59, 6.11, 18.22], [6.11, 4.36, 18.22], [7.45, 6.54, 18.35], [8.25, 3.93, 18.35], [1.87, 3.93, 18.69], [3.36, 6.54, 18.69], [9.16, 2.62, 19.09], [6.54, 7.85, 19.09], [1.87, 1.31, 19.5], [3.36, 9.16, 19.5], [7.45, 9.16, 19.84], [8.25, 1.31, 19.84], [9.59, 9.59, 19.97], [6.11, 0.88, 19.97], [2.62, 10.47, 20.4], [10.07, 3.36, 20.4], [5.64, 7.11, 20.4], [5.98, 3.02, 20.4], [9.73, 7.45, 20.4], [1.74, 3.49, 20.83], [3.49, 6.97, 20.83], [3.93, 4.83, 20.97], [1.31, 5.64, 20.97], [1.26, 9.73, 21.21], [3.9, 0.77, 21.32], [10.44, 6.52, 21.71], [5.22, 3.88, 21.69], [9.11, 9.81, 22.05], [6.49, 0.75, 22.14], [9.13, 5.58, 22.41], [6.42, 4.7, 22.64], [6.99, 6.87, 22.68], [8.86, 3.41, 22.6], [7.78, 0.05, 23.14], [0.54, 7.47, 23.09], [4.33, 3.03, 22.97], [0.47, 3.57, 23.25], [4.75, 7.08, 23.17], [4.22, 0.8, 23.43], [0.65, 9.89, 23.29], [2.07, 1.35, 23.51], [2.96, 9.26, 23.26], [7.32, 8.86, 23.67], [9.09, 1.21, 23.71], [3.74, 8.04, 24.24], [1.32, 2.62, 24.51], [7.26, 6.4, 24.86], [8.43, 3.72, 24.73], [2.58, 3.58, 25.24], [2.66, 6.85, 24.99], [4.22, 4.67, 24.53], [0.58, 6.65, 25.19], [7.35, 4.83, 25.64], [4.59, 8.98, 25.42], [0.36, 1.89, 25.75], [0.25, 8.76, 25.46], [6.69, 9.03, 25.79], [8.63, 1.78, 25.84], [8.79, 9.85, 27.39], [6.94, 0.55, 24.85], [5.83, 3.95, 25.66], [8.26, 4.76, 27.16], [10.31, 9.07, 27.16], [10.33, 7.38, 27.61], [4.89, 1.95, 46.74], [3.71, 4.57, 46.74], [4.83, 5.7, 45.74], [3.76, 3.08, 45.74], [3.67, 1.26, 44.67], [4.93, 3.88, 44.67], [7.5, 3.27, 44.46], [6.33, 5.89, 44.46], [7.58, 1.67, 43.37], [6.24, 4.29, 43.37], [6.3, 2.6, 42.35], [7.53, 5.22, 42.35], [4.93, 4.62, 41.99], [3.67, 2.01, 41.99], [5.03, 2.96, 40.97], [3.56, 5.58, 40.97], [3.7, 3.92, 39.94], [4.9, 6.53, 39.95], [7.51, 5.89, 39.59], [6.31, 3.27, 39.58], [7.65, 4.22, 38.56], [6.18, 1.61, 38.56], [6.32, 5.17, 37.52], [7.52, 2.55, 37.53], [4.89, 1.91, 37.17], [3.69, 4.53, 37.16], [5.03, 5.48, 36.14], [3.56, 2.86, 36.14], [3.7, 6.43, 35.11], [4.9, 3.81, 35.12], [7.51, 3.17, 34.76], [6.31, 5.79, 34.74], [7.65, 1.5, 33.72], [6.18, 4.12, 33.72], [6.28, 2.44, 32.73], [7.55, 5.07, 32.7], [4.92, 4.49, 32.31], [3.69, 1.87, 32.34], [5.08, 2.86, 31.26], [3.52, 5.41, 31.31], [3.82, 3.85, 30.15], [4.7, 6.52, 30.21], [7.49, 5.74, 29.96], [6.43, 3.08, 30.09], [7.45, 4.07, 28.73], [6.28, 1.31, 29.02], [5.89, 5.01, 28.2], [7.23, 2.41, 27.86], [4.89, 7.19, 46.74], [3.71, 9.8, 46.74], [4.83, 0.46, 45.74], [3.76, 8.31, 45.74], [3.67, 6.49, 44.67], [4.93, 9.11, 44.67], [7.5, 8.51, 44.46], [6.33, 0.66, 44.46], [7.58, 6.9, 43.37], [6.24, 9.52, 43.37], [6.3, 7.83, 42.35], [7.53, 10.45, 42.35], [4.93, 9.86, 41.99], [3.67, 7.24, 41.99], [5.03, 8.2, 40.97], [3.56, 0.35, 40.97], [3.7, 9.15, 39.94], [4.9, 1.3, 39.95], [7.51, 0.65, 39.59], [6.31, 8.51, 39.58], [7.65, 9.46, 38.56], [6.18, 6.84, 38.56], [6.32, 10.41, 37.52], [7.52, 7.79, 37.53], [4.89, 7.14, 37.17], [3.69, 9.77, 37.16], [5.03, 0.25, 36.14], [3.56, 8.1, 36.14], [3.7, 1.2, 35.11], [4.9, 9.05, 35.12], [7.51, 8.4, 34.76], [6.31, 0.56, 34.74], [7.65, 6.74, 33.72], [6.18, 9.36, 33.72], [6.23, 7.67, 32.77], [7.57, 10.29, 32.71], [4.92, 9.74, 32.35], [3.64, 7.11, 32.33], [5.03, 8.04, 31.35], [3.63, 0.24, 31.38], [3.89, 9.11, 30.2], [4.76, 1.25, 30.17], [7.46, 0.44, 30.04], [6.46, 8.32, 30.19], [7.52, 9.18, 28.93], [6.18, 6.56, 29.05], [6.2, 10.25, 27.97], [7.09, 7.69, 27.89], [10.12, 1.95, 46.74], [8.95, 4.57, 46.74], [10.07, 5.7, 45.74], [8.99, 3.08, 45.74], [8.9, 1.26, 44.67], [10.16, 3.88, 44.67], [2.26, 3.27, 44.46], [1.1, 5.89, 44.46], [2.35, 1.67, 43.37], [1.01, 4.29, 43.37], [1.06, 2.6, 42.35], [2.3, 5.22, 42.35], [10.16, 4.62, 41.99], [8.9, 2.01, 41.99], [10.27, 2.96, 40.97], [8.79, 5.58, 40.97], [8.94, 3.92, 39.94], [10.13, 6.53, 39.95], [2.27, 5.89, 39.59], [1.07, 3.27, 39.58], [2.41, 4.22, 38.56], [0.94, 1.61, 38.56], [1.09, 5.17, 37.52], [2.28, 2.55, 37.53], [10.12, 1.91, 37.17], [8.92, 4.53, 37.16], [10.27, 5.48, 36.14], [8.79, 2.86, 36.14], [8.94, 6.43, 35.11], [10.13, 3.81, 35.12], [2.27, 3.17, 34.76], [1.07, 5.79, 34.74], [2.41, 1.5, 33.72], [0.94, 4.12, 33.72], [1.05, 2.45, 32.68], [2.32, 5.05, 32.75], [10.14, 4.45, 32.31], [8.91, 1.84, 32.29], [10.18, 2.79, 31.28], [8.82, 5.36, 31.26], [8.98, 3.8, 30.15], [10.11, 6.38, 30.23], [2.14, 5.62, 30.11], [1.09, 3.07, 29.94], [2.34, 3.92, 28.94], [1.17, 1.34, 28.98], [1.42, 5.07, 27.78], [2.4, 2.33, 28.02], [10.12, 7.19, 46.74], [8.95, 9.8, 46.74], [10.07, 0.46, 45.74], [8.99, 8.31, 45.74], [8.9, 6.49, 44.67], [10.16, 9.11, 44.67], [2.26, 8.51, 44.46], [1.1, 0.66, 44.46], [2.35, 6.9, 43.37], [1.01, 9.52, 43.37], [1.06, 7.83, 42.35], [2.3, 10.45, 42.35], [10.16, 9.86, 41.99], [8.9, 7.24, 41.99], [10.27, 8.2, 40.97], [8.79, 0.35, 40.97], [8.94, 9.15, 39.94], [10.13, 1.3, 39.95], [2.27, 0.65, 39.59], [1.07, 8.51, 39.58], [2.41, 9.46, 38.56], [0.94, 6.84, 38.56], [1.09, 10.41, 37.52], [2.28, 7.79, 37.53], [10.12, 7.14, 37.17], [8.92, 9.77, 37.16], [10.27, 0.25, 36.14], [8.79, 8.1, 36.14], [8.94, 1.2, 35.11], [10.13, 9.05, 35.12], [2.27, 8.4, 34.76], [1.07, 0.56, 34.74], [2.41, 6.74, 33.72], [0.94, 9.36, 33.72], [1.01, 7.66, 32.74], [2.32, 10.3, 32.71], [10.17, 9.7, 32.31], [8.86, 7.1, 32.29], [10.22, 7.94, 31.31], [8.87, 0.13, 31.31], [9.06, 9.02, 30.15], [10.06, 1.17, 30.15], [2.24, 0.45, 30.04], [1.22, 8.27, 30.1], [2.42, 9.05, 29.08], [1.11, 6.54, 28.82], [1.09, 10.09, 27.92], [2.53, 7.61, 28.06]], "largest_force_eV_per_A": 0.022}, "notes_on_the_results": {"known_limit": "Our DFT code often warns that a k-mesh, which is shifted off Γ, lacks the crystal's symmetry. For 107 bulk crystals with that warning, the HSE06 gaps were within 0.1 eV of VASP's. Its effect on the slabs is untested. ", "warnings": ["Bi₄Ge₃O₁₂'s bare levels, and so the dipole, are those of its partly filled plane, and may be far from a real surface's. So may the line-up, where the crystals hardly bond.", "The joined cell has rearranged, moving an atom of O in Bi₄Ge₃O₁₂ by 1.6 Å, and another search could end elsewhere.", "Alone, the slab of Bi₄Ge₃O₁₂ has rearranged, moving an atom of O by 1.4 Å. Its bare levels are that slab's, and the work is measured against it."]}, "run_times": ["structure search with the learned potential PET-MAD and D3 (325 atoms): 1,128 s on 16 vCPUs (AMD EPYC).", "r²SCAN+rVV10 potentials and edges of a bulk crystal in our DFT code, 2 runs (6 to 38 atoms): 7 to 28 s each on 16 vCPUs (AMD EPYC, Intel Xeon).", "HSE06 band edges of a bulk crystal in our DFT code (38 atoms): 45 s on 60 vCPUs (AMD EPYC).", "HSE06 band edges of a bulk crystal in our DFT code (6 atoms): 8 s on 16 vCPUs (AMD EPYC).", "r²SCAN+rVV10 relaxation of a slab in our DFT code, 3 runs (133 to 325 atoms): 155 to 2,122 s each on 16 vCPUs (AMD EPYC, Intel Xeon).", "r²SCAN+rVV10 single point of a slab in our DFT code, 3 runs (133 to 325 atoms): 54 to 430 s each on 16 vCPUs (AMD EPYC, Intel Xeon)."]}